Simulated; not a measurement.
{"step": "MoO(OH)N* → MoO2N* + H*", "face": "β-Mo₂N(001)", "method": "r²SCAN+rVV10 single points in two plane-wave PAW programs, our DFT code and VASP 6.6.1 (at 600 eV, mostly on its GW or hard potentials, with real-space projectors and from a rough start in RPBE), on a saddle and the minima on its two sides, as rev-vdW-DF2 made them from a learned potential's path. They share the slab of 108 atoms, the k-mesh and the smearing. Both values are without spin, so that they can be compared. rev-vdW-DF2 found no moment at the saddle, though r²SCAN may have a lower, magnetic state. The minima needn't be the lowest states of the reactants and products, and a star marks what is adsorbed. This tests the programs, and says nothing of the functional's own error.", "bonded": {"before": "Mo to 4 Mo; N to 2 Mo; O to 1 Mo (×2)", "top": "Mo to 4 Mo; N to 2 Mo; O to 1 Mo (×2); H to 1 N", "after": "Mo to 4 Mo; N to 2 Mo; O to 1 Mo (×2); H to 1 N"}, "top_above_the_minimum_before_it_eV": {"our DFT code": 1.018, "VASP": 1.011, "difference": "0.007 eV, 0.7% of their mean size"}, "top_above_the_minimum_after_it_eV": {"our DFT code": 0.716, "VASP": 0.714, "difference": "0.002 eV, 0.3% of their mean size"}, "run_times": ["r²SCAN+rVV10 single point on a slab in our DFT code, with a search for lower electronic states, 3 runs (113 atoms): 265 to 984 s each on 16 vCPUs (AMD EPYC, Intel Xeon)."]}